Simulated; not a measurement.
{"formula": "Rh2Zn5", "space_group": "Pbam", "property": "plasma frequency and Fermi velocity", "method": {"name": "r²SCAN", "program": "The DFT code and BoltzTraP2 26.3.1", "known_error": "In our tests on 28 metals, its plasma frequencies missed the measured ones by 13% in the median and were mostly too high, most of all in the magnets Fe and FeSn, at 1.7 and 2.6 times the measured."}, "notes": ["BoltzTraP2 interpolated the bands from 448 irreducible k-points. The sums over the Fermi surface are at 300 K, without spin–orbit coupling. The plasma frequency is Drude's, unscreened. All electrons are taken to have one mean free path λ, which isn't calculated. Correlations that make electrons heavier are left out."], "structure": {"cell": {"a": 5.126, "b": 9.805, "c": 4.043}, "sites": [["Rh", "4g", 0.1398, 0.1451, 0], ["Zn", "2b", 0, 0, 0.5], ["Zn", "4g", 0.1529, 0.4037, 0], ["Zn", "4h", 0.1028, 0.731, 0.5]], "relaxed_in": "r²SCAN", "starting_structure": "a guess, made by putting other elements into another crystal's structure, and relaxing or resizing it with learned potentials"}, "values": {"plasma_frequency_eV": 4.62, "rms_fermi_velocity_1e5_m_per_s": 5.89, "resistivity_times_mean_free_path_1e-16_ohm_m2": 16.2, "lowest_plasma_frequency_eV": 2.84, "highest_plasma_frequency_eV": 6.8, "resistivity_times_mean_free_path_along_best_axis_1e-16_ohm_m2": 8.36, "resistivity_times_mean_free_path_along_worst_axis_1e-16_ohm_m2": 32.5}, "ground_state": {"method": "r²SCAN", "program": "dft", "energy_above_hull_meV_per_atom": 0, "magnetic_order": "none"}, "notes_on_the_results": {"notes": ["The plasma frequency is 6.80 eV along c, 3.10 along b and 2.84 along a, with a root mean square of 4.62. On their own k-mesh, these sums have 0.34 states per eV and atom at the Fermi level.", "The resistivity times λ is 8.36 × 10⁻¹⁶ Ω m² along c, 29.2 along b and 32.5 along a, with a harmonic mean of 16.2."]}, "run_times": {"this_property": ["r²SCAN single point with band energies, 5 runs (14 atoms, 210 k-points): from 12 s (bands at 180 k-points) to 33 s (bands at 320 k-points) on 16 vCPUs (AMD EPYC), summing to 1.8 min.", "BoltzTraP2, band interpolation and Boltzmann transport, 3 runs (14 atoms, 6 bands): from 4 s (80 irreducible k-points) to 6 s (448 irreducible k-points) on 4 vCPUs (AMD EPYC), summing to 15 s.", "Together these used 30 vCPU-minutes."]}}